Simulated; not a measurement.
{"formula": "TmH2Br", "space_group": "R-3m", "property": "orbital make-up of the electronic states", "method": {"name": "r²SCAN+rVV10, with Löwdin's projections of the states", "program": "our DFT code", "known_error": "In our tests on 61 crystals, our DFT code and VASP agreed within 0.05 eV on a centre and 1 point on a share nine times in ten, but another choice of orbitals often changes a share by 10 to 60% of itself, and typically moves a centre by 0.1 eV, or by 0.3 for an early metal's d and 0.7 for a metal's p."}, "notes": ["Our DFT code projects the states on free atoms' orbitals, made orthogonal by Löwdin's method, and our own script averages over energy, so counts and shares are approximate.", "A shell's centre is the mean energy of the middle 80% of its filled states, over all its element's atoms, and its marks are the means around their 10% and 90% points. Its count includes its share of the bonds, so a formally empty shell has one too.", "Energies are from the valence-band top, and states are counted down to −12 eV, or −17 for Tm 5d and Br 4p. A shell may have gaps between its marks, so its centre is a mean and needn't be a level. Weight in a distant band can pull a mark far out, and the centre too.", "The shares of the highest filled and the lowest empty state are means over any states that are degenerate with them. Those within 0.3 eV can differ, since a flatter band nearby can outweigh that state.", "The rest of the states lies in shells that aren't named, such as most elements' outer s, or in no orbital, as between the atoms. Most metals' empty p shells aren't projected on, so their neighbours' counts and shares take in part of that weight.", "The d shell of Tm is wide enough to take in part of the neighbours' states, so its weight in the filled states can be too high.", "These states are calculated without spin–orbit coupling, which would split Br 4p.", "The remaining notes are on the crystal's structure and ground state.", "Tm is calculated as trivalent, with its 4f electrons held in the core, so their moment and levels are left out. Its PAW file is pslibrary's, regenerated with an added f projector that was set by agreement with VASP.", "Tm's empty 4f level may really lie below the conduction band, and narrow the gap.", "The gap in r²SCAN+rVV10 is usually too narrow, unless a real 4f level lies inside it."], "structure": {"cell": {"a": 3.662, "c": 30.516}, "sites": [["Tm", "6c", 0, 0, 0.1157], ["H", "6c", 0, 0, 0.1863], ["H", "6c", 0, 0, 0.4552], ["Br", "6c", 0, 0, 0.2805]], "relaxed_in": "r²SCAN+rVV10", "starting_structure": "a guess, made by putting other elements into another crystal's structure, and relaxing or resizing it with learned potentials"}, "values": {"filled_shells": {"Tm 5d": {"electrons_per_atom": 2.0, "centre_eV": null, "lower_mark_eV": null, "upper_mark_eV": -2.7}, "H 1s": {"electrons_per_atom": 1.2, "centre_eV": -4.32, "lower_mark_eV": -6.8, "upper_mark_eV": -2.4}, "Br 4p": {"electrons_per_atom": 5.3, "centre_eV": -3.76, "lower_mark_eV": -5.4, "upper_mark_eV": -2.8}}, "shares_within_0.3_eV_of_the_valence_band_top_percent": {"H 1s": 81, "Tm 5d": 10, "Br 4p": 4, "the rest": 5}, "shares_within_0.3_eV_of_the_conduction_band_bottom_percent": {"Tm 5d": 82, "Br 4p": 11, "H 1s": 1, "the rest": 6}, "shares_of_the_highest_filled_state_percent": {"H 1s": 88, "Tm 5d": 3, "Br 4p": 2, "the rest": 7}, "shares_of_the_lowest_empty_state_percent": {"Tm 5d": 87, "Br 4p": 8, "the rest": 5}}, "ground_state": {"method": "r²SCAN+rVV10", "program": "our DFT code", "energy_above_hull_meV_per_atom": 0, "magnetic_order_without_4f_moments": "none"}, "notes_on_the_results": {"notes": ["Part of Tm 5d lies far down, among the s bands, which pull its lower mark down to −8.6 eV, and can pull its centre too, which comes out at −4.15 eV, so neither is given as a value."]}, "run_times": {"this_property": ["Our DFT code, r²SCAN+rVV10 single point with density of states (8 atoms, 8×8×8 k-mesh, 18×18×18 k-mesh for the density of states): 22 s on 16 vCPUs (Intel Xeon)."]}}